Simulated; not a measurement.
{"formula": "Sr2PoBr2", "space_group": "P-3m1", "property": "band gap", "method": {"name": "HSE06, without phonons or spin–orbit coupling, but for the values that name the coupling", "program": "dft", "known_error": "We have no test against measurement on compounds of Po or At, and in our tests on 56 of Tl, Pb or Bi, HSE06 without spin–orbit coupling missed the measured gap by 0.5 eV on average, and was usually too wide."}, "notes": ["The change that spin–orbit coupling makes to the gap is from HSE06 made self-consistent with it.", "In our tests on 16 gaps under 4 eV, HSE06 with the coupling was 0.2 eV narrower than measured on average, and it can be 1 eV narrower in an ionic crystal.", "The remaining notes are on the crystal's structure and ground state.", "Nearly all the compounds of Po from which the hull is built are copies of like elements' compounds, so a missing competing phase is likelier than usual."], "caution": "The crystal's structure or ground state is in some doubt; see the notes after the results.", "structure": {"cell": {"a": 4.938, "c": 8.47}, "sites": [["Sr", "2d", "1/3", "2/3", 0.2304], ["Po", "1a", 0, 0, 0], ["Br", "2d", "1/3", "2/3", 0.6291]], "relaxed_in": "r²SCAN+rVV10", "starting_structure": "a guess, made by putting other elements into another crystal's structure, with its cell estimated from like compounds, by learned potentials and a fit to DFT's volumes"}, "values": {"band_gap_eV": 3.29, "gap_type": "direct", "valence_top_at": "Γ", "conduction_bottom_at": "Γ", "least_direct_gap_eV": 3.29, "band_gap_with_spin_orbit_eV": 2.6, "least_direct_gap_with_spin_orbit_eV": 2.6}, "ground_state": {"method": "r²SCAN+rVV10", "program": "dft", "energy_above_hull_meV_per_atom": 25, "band_gap_eV": 3.05, "band_gap_with_spin_orbit_eV": 2.42, "magnetic_order": "none"}, "notes_on_the_results": {"notes": ["The remaining notes are on the crystal's structure and ground state.", "The crystal's relaxation moved far from the starting structure.", "The crystal's strongest bonds, judged by their lengths, formed layers before its relaxation, and now form a three-dimensional network."]}, "run_times": {"this_property": ["HSE06 single point with band energies (5 atoms, 36 k-points, bands at 2 k-points): 14 s on 16 vCPUs (Intel Xeon).", "HSE06 single point (5 atoms, 36 k-points): 6 s on 16 vCPUs (AMD EPYC).", "HSE06+SOC single point (5 atoms, 36 k-points): 43 s on 16 vCPUs (Intel Xeon).", "Together these used 17 vCPU-minutes."]}}